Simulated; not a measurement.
{"reaction": "CoCp2 + Al(CH3)3 → Co(CH3)Cp + Al(CH3)2Cp", "what": "Exchange of ligands in the gas: Cp on Co changes places with CH3 on the Al of Al(CH3)3.", "abbreviations": {"Cp": "cyclopentadienyl, C5H5"}, "about": "One reaction of two uncharged molecules in the gas. The first is a precursor for atomic layer or chemical vapour deposition, a fragment of one or the product of its earlier exchanges, and the other a co-reactant, etchant, by-product or radical that it may meet. Such reactions run where doses overlap, and are only analogues of those on a surface. The reaction was listed by rule, so the same pair may react faster in another way, and its molecules may never have been made. Each is taken as a monomer, though some, such as BH3 and many of Al's, dimerise. Formulas show which atoms are joined, and no multiple bonds.", "method": {"program": "PySCF 2.15.1, in Gaussian basis sets with density fitting. Elements beyond Kr have scalar-relativistic core potentials, and lighter ones no relativity.", "search": "The learned potential OrbMol-v2 searched each molecule's shapes, conformers and spins. It sought the path from random guesses with the bonds half made, and by drawing the free molecules together, and followed each saddle down on both sides. Isomers of one complex are taken to interconvert freely.", "structures": "The lowest few forms of each molecule and the lowest path's saddles were relaxed in ωB97X-D3(BJ), in def2-TZVP with def2-SVP on C and H. So were that path's intermediates, and the reactants' complex and the deepest one where the potential binds them by over 34 kJ/mol, in one whole spin. That functional also gave the harmonic vibrations (by finite differences), the dipoles, the Mayer bond orders and the Hirshfeld charges, whose free atoms are spherical, spin-restricted Hartree–Fock ones. A structure that is marked as repeated is ωB97X-V's instead, as are its vibrations.", "energies": "Single points on those structures in def2-TZVPD, with no counterpoise correction. ωB97M-V is the main method, and each molecule has the spin that is lowest in it. Open shells are unrestricted, and so is a singlet saddle, pair's complex or molecule with a partly filled d shell, where ωB97X-D3(BJ) finds that lower. Those states were tested for stability only in that functional, from which the others start. The d⁰ molecules of Cr, Ru and Os were tested too, unless a doubt says otherwise, but are taken as open shells only where all four functionals prefer that by 8 kJ/mol or more, since exact exchange favours it. Other singlet molecules are restricted and untested. r²SCAN has no exact exchange, and usually puts barriers too low. Spin–orbit coupling is left out, but for the levels of free O, OH and halogen atoms, which are from separate first-order PBE0 runs in our DFT code.", "thermal_terms": "Ideal gases at 1 bar, of rigid rotors with unscaled harmonic vibrations, each in one conformer. The entropy of modes under about 100 cm⁻¹ is damped by Grimme's formula. All the methods share these terms.", "rates": "Transition-state theory from the free reactants over each saddle, with Eckart's tunnelling. That is in series with their meeting, as hard spheres 5 Å across, and with the products' parting, by detailed balance with such a meeting (or for a single product, with its falling apart at kT/h). They're forward rates, in the limit of high pressure, with any complex in a steady state. An error of 10 kJ/mol changes one eightfold at 300 °C. The shared entropies' error can be tenfold too, and isn't in the spread."}, "known_errors": ["Against measurements on small molecules, ωB97M-V missed three of our five marks. Its reaction enthalpies are off by 7 kJ/mol on average (8%) in 27 cases with no transition metal, which passed, and by 20 (24%) in 14 with one, which missed. Its 16 rates of abstraction are off threefold on average, which passed. Its 12 other rates are off twentyfold, and their changes between like cases by 106%, which missed. The worst are its only two of transition metals: Ti(NMe2)4 with NH3 is ten million times too slow, for no known reason, and Fe(CO)4 with H2, which changes spin, 20,000 times too fast. Its 20 activation energies are off by 7 kJ/mol (42%), which missed. In that order CCSD(T), which lacks that Ti case, is off by 6%, 16%, elevenfold, eightfold and 21%. Four more cases have no calculated rate. Nearly all the rates are of silanes and germanes, and none is of Mo, W, Ru, Rh or Ir, nor of an exchange between centres, a silylation, an addition to an oxo or a transfer of O.", "In 47 random cases with a rate, most of them small, a separate search from other random starts gave one over ten times higher in 1 (2%), by 300,000 times, and over ten times lower in 2.", "DFT refines only the potential's lowest saddle for a stage, unless that fails. "], "molecules": {"CoCp2": {"spin": "doublet", "other_spins_over_it_kJ_mol": {"quartet": {"ωB97M-V": 6.2, "PW6B95-D3(BJ)": 14.9, "PBE0-D3(BJ)": 9.6, "r²SCAN-D4": 52.0}}, "reacting_bonds": ["Co–C 2.08 Å, order 0.49; summed over that group's 5 donor atoms, 2.18"], "charges_e": ["Co +0.12"], "dipole_D": 0.0, "symmetry_number": 10}, "Al(CH3)3": {"spin": "singlet", "reacting_bonds": ["Al–C 1.96 Å, order 1.05"], "dipole_D": 0.01, "symmetry_number": 6}, "Co(CH3)Cp": {"spin": "quartet", "reacting_bonds": ["Co–C 1.98 Å, order 1.07"], "charges_e": ["Co +0.34"], "dipole_D": 1.37, "symmetry_number": 1}, "Al(CH3)2Cp": {"spin": "singlet", "reacting_bonds": ["Al–C 2.26 Å, order 0.42; summed over that group's 5 donor atoms, 1.88"], "charges_e": ["Al +0.50"], "dipole_D": 0.93, "symmetry_number": 1}}, "reaction_enthalpy_at_298_K_kJ_mol": {"ωB97M-V": 96.2, "PW6B95-D3(BJ)": 100.6, "PBE0-D3(BJ)": 91.5, "r²SCAN-D4": 141.5, "range": "50.0 kJ/mol, 47% of their mean size", "signs": "agree"}, "of_which_zero_point_kJ_mol": 1.4, "reaction_entropy_at_298_K_J_mol_K": 36.6, "ωB97M-V_reaction_free_energy_at_1_bar_kJ_mol": {"100 °C": 82.4, "200 °C": 78.6, "300 °C": 74.8, "400 °C": 70.9}, "paths": [{"whole_spin": "doublet", "tries": 160, "path": "The lowest found. A lower one may exist.", "stages": [{"saddle_between": "the reactants' complex and an intermediate with both the old and the new bonds, by descents on the potential, whose saddle is like this one", "imaginary_mode_cm-1": "153i", "enthalpy_over_the_free_reactants_at_298_K_kJ_mol": {"ωB97M-V": 63.9, "PW6B95-D3(BJ)": 57.2, "PBE0-D3(BJ)": 59.6, "r²SCAN-D4": 64.1, "range": "6.9 kJ/mol, 11% of their mean size", "signs": "agree"}, "of_which_zero_point_kJ_mol": 7.7, "entropy_at_298_K_J_mol_K": -189.5, "parting": ["Co–C 2.11 Å, order 0.46; summed over that group's 5 donor atoms, 1.43", "Al–C 1.99 Å, order 0.97"], "forming": ["Co–C 2.80 Å, order 0.13", "Al–C 2.38 Å, order 0.30; summed over that group's 5 donor atoms, 0.38"], "charge_on_the_first_reactants_atoms_e": 0.23, "spin_on_them": 0.98, "structure_Å": "Co 0.00 0.00 0.00; C -0.92 0.32 -1.90; H -0.36 0.31 -2.84; C -1.54 -0.77 -1.29; H -1.57 -1.79 -1.67; C -2.13 -0.33 -0.05; H -2.68 -0.96 0.65; C -1.87 1.04 0.10; H -2.16 1.67 0.94; C -1.06 1.44 -1.02; H -0.66 2.44 -1.18; C 1.93 0.88 -0.09; H 2.09 1.46 -1.00; C 1.26 1.31 1.09; H 0.77 2.27 1.22; C 1.43 0.30 2.09; H 1.00 0.32 3.09; C 2.26 -0.70 1.56; H 2.58 -1.60 2.08; C 2.56 -0.38 0.20; H 3.37 -0.82 -0.40; Al 1.64 -2.42 -0.60; C 0.08 -2.74 0.60; H -0.72 -3.31 0.10; H 0.50 -3.37 1.40; H -0.42 -1.91 1.14; C 3.16 -3.58 -0.13; H 2.93 -4.62 -0.43; H 4.09 -3.31 -0.67; H 3.40 -3.61 0.95; C 1.46 -2.09 -2.54; H 2.15 -2.75 -3.10; H 1.72 -1.05 -2.82; H 0.45 -2.28 -2.94"}, {"repeated": "So it was repeated in ωB97X-V, which gave any structure and vibrations here.", "saddle_between": "an intermediate with both the old and the new bonds and the products' complex, by descents in DFT", "imaginary_mode_cm-1": "48i", "enthalpy_over_the_free_reactants_at_298_K_kJ_mol": {"ωB97M-V": 70.4, "PW6B95-D3(BJ)": 72.9, "PBE0-D3(BJ)": 61.8, "r²SCAN-D4": 51.7, "range": "21.2 kJ/mol, 33% of their mean size", "signs": "agree"}, "of_which_zero_point_kJ_mol": 9.8, "entropy_at_298_K_J_mol_K": -196.3, "parting": ["Co–C 2.28 Å, order 0.35; summed over that group's 5 donor atoms, 0.82", "Al–C 3.05 Å, order 0.09"], "forming": ["Co–C 1.95 Å, order 0.98", "Al–C 2.08 Å, order 0.63; summed over that group's 5 donor atoms, 0.86"], "other_bonds_between_the_two": ["Co–Al 2.64 Å, order 0.27"], "charge_on_the_first_reactants_atoms_e": 0.1, "spin_on_them": 1.04, "structure_Å": "Co 0.00 0.00 0.00; C -2.96 0.38 1.95; H -3.79 -0.17 2.40; C -2.95 0.90 0.60; H -3.85 1.31 0.12; C -1.64 1.55 0.45; H -1.42 2.29 -0.32; C -0.90 1.33 1.62; H 0.04 1.82 1.86; C -1.74 0.61 2.55; H -1.43 0.27 3.54; C 0.17 -2.09 -0.22; H -0.43 -2.73 -0.87; C 1.39 -1.41 -0.59; H 1.85 -1.42 -1.58; C 1.93 -0.79 0.57; H 2.84 -0.19 0.61; C 1.02 -1.00 1.63; H 1.11 -0.62 2.65; C -0.05 -1.82 1.15; H -0.91 -2.16 1.74; Al -2.46 -0.62 -0.73; C -3.10 -2.40 -0.16; H -2.80 -3.20 -0.85; H -2.84 -2.72 0.86; H -4.21 -2.35 -0.20; C -2.96 -0.16 -2.57; H -3.98 -0.56 -2.77; H -2.99 0.92 -2.78; H -2.29 -0.62 -3.32; C 0.02 0.80 -1.78; H 0.86 1.51 -1.62; H 0.32 0.11 -2.59; H -0.84 1.38 -2.14"}], "lowest_complexes_found": [{"what": "the reactants' complex", "enthalpy_over_the_free_reactants_at_298_K_kJ_mol": {"ωB97M-V": -40.2, "PW6B95-D3(BJ)": -40.0, "PBE0-D3(BJ)": -41.2, "r²SCAN-D4": -43.8, "range": "3.8 kJ/mol, 9% of their mean size", "signs": "agree"}, "entropy_at_298_K_J_mol_K": -163.3, "parting": ["Co–C 2.08 Å, order 0.47; summed over that group's 5 donor atoms, 2.09", "Al–C 1.97 Å, order 1.06"], "forming": ["Co–C 4.98 Å, order 0.00", "Al–C 2.43 Å, order 0.23; summed over that group's 5 donor atoms, 0.30"], "charge_on_the_first_reactants_atoms_e": 0.25, "spin_on_them": 0.98}, {"what": "an intermediate with both the old and the new bonds", "enthalpy_over_the_free_reactants_at_298_K_kJ_mol": {"ωB97M-V": 18.5, "PW6B95-D3(BJ)": 18.3, "PBE0-D3(BJ)": 12.5, "r²SCAN-D4": 13.5, "range": "6.0 kJ/mol, 38% of their mean size", "signs": "agree"}, "entropy_at_298_K_J_mol_K": -191.5, "parting": ["Co–C 2.21 Å, order 0.41; summed over that group's 5 donor atoms, 0.97", "Al–C 2.13 Å, order 0.53"], "forming": ["Co–C 2.05 Å, order 0.67", "Al–C 2.14 Å, order 0.51; summed over that group's 5 donor atoms, 0.76"], "other_bonds_between_the_two": ["Co–Al 2.66 Å, order 0.20"], "charge_on_the_first_reactants_atoms_e": 0.12, "spin_on_them": 0.98}]}, {"whole_spin": "quartet", "tries": 176, "path": "The lowest found. A lower one may exist.", "stages": [{"saddle_between": "the reactants' complex and an intermediate with both the old and the new bonds, by descents in DFT", "imaginary_mode_cm-1": "98i", "enthalpy_over_the_free_reactants_at_298_K_kJ_mol": {"ωB97M-V": 16.4, "PW6B95-D3(BJ)": 15.7, "PBE0-D3(BJ)": 14.2, "r²SCAN-D4": 53.7, "range": "39.5 kJ/mol, 158% of their mean size", "signs": "agree"}, "of_which_zero_point_kJ_mol": 8.6, "entropy_at_298_K_J_mol_K": -167.8, "parting": ["Co–C 2.20 Å, order 0.40; summed over that group's 5 donor atoms, 1.35", "Al–C 1.99 Å, order 0.98"], "forming": ["Co–C 2.89 Å, order 0.11", "Al–C 2.47 Å, order 0.26; summed over that group's 5 donor atoms, 0.34"], "charge_on_the_first_reactants_atoms_e": 0.2, "spin_on_them": 2.97, "structure_Å": "Co 0.00 0.00 0.00; C 1.08 0.72 -1.80; H 1.70 1.61 -1.76; C -0.32 0.67 -2.12; H -0.95 1.53 -2.36; C -0.73 -0.69 -2.11; H -1.73 -1.05 -2.29; C 0.41 -1.48 -1.79; H 0.42 -2.57 -1.67; C 1.52 -0.62 -1.60; H 2.54 -0.92 -1.34; C -0.87 -1.47 1.38; H -1.21 -2.37 0.86; C 0.45 -1.21 1.81; H 1.31 -1.89 1.72; C 0.45 0.05 2.49; H 1.26 0.39 3.14; C -0.89 0.54 2.49; H -1.22 1.48 2.93; C -1.69 -0.36 1.76; H -2.75 -0.25 1.56; Al 1.30 2.21 1.63; C -0.12 2.86 0.40; H -0.92 2.19 0.04; H -0.66 3.63 0.98; H 0.30 3.35 -0.50; C 1.29 3.13 3.37; H 1.69 4.15 3.24; H 1.93 2.64 4.12; H 0.28 3.25 3.81; C 3.06 1.63 0.96; H 3.06 0.64 0.49; H 3.45 2.34 0.22; H 3.79 1.60 1.79"}, {"repeated": "So it was repeated in ωB97X-V, which gave any structure and vibrations here.", "no_barrier": "On the potential the free products can fall together into an intermediate with both the old and the new bonds with no barrier. ωB97X-V single points at 23 places on that approach, from -14 to -104 kJ/mol over those molecules in their lowest spins (with the zero of the first run), show none over 4 kJ/mol, though one between two of them wouldn't show, and that functional and basis tend to bind more than ωB97M-V does."}]}], "rates": {"whole_spin": "quartet", "°C": [100, 200, 300, 400], "log10_rate_constant_cm3_per_molecule_and_s": {"ωB97M-V": [-21.1, -18.2, -16.6, -16.0], "PW6B95-D3(BJ)": [-21.7, -18.7, -16.8, -16.0], "PBE0-D3(BJ)": [-20.4, -17.7, -16.3, -15.8], "r²SCAN-D4": [-27.4, -23.2, -20.5, -19.0], "range": [7.0, 5.5, 4.2, 3.2]}, "ωB97M-V_log10_chance_per_collision": [-11.6, -8.7, -7.2, -6.6], "ωB97M-V_limited_at_300_°C_by": "the products' parting, so this is only a ceiling, and the need to line up can make the real rate far lower", "ωB97M-V_tunnelling_factor_at_the_highest_saddle": [1.0, 1.0, 1.0, 1.0]}, "doubts": ["Some of these results are doubtful; see the notes after them."], "notes_on_the_results": {"doubts": ["The doublet saddle mixes spins (⟨S²⟩ is 0.94 in ωB97M-V, for 0.75), so one determinant describes it poorly, and nothing was projected out.", "The rate is the quartet path's, which the reactants in their lowest spins can reach only by a change of spin. That crossing wasn't calculated, and can make it far slower.", "The doublet path, which the reactants enter with no crossing, gives a log10 rate constant of -22.5 at 300 °C in ωB97M-V, which is what would remain if they never crossed on the way in."]}, "run_times": ["search over shapes, conformers and spins, with the learned potential OrbMol-v2, 4 runs (13 to 21 atoms): 26 to 168 s each on 4 vCPUs (AMD EPYC, Intel Xeon).", "ωB97X-D3(BJ) relaxations and vibrations, and single points in four functionals, in PySCF, 3 runs (15 to 21 atoms): 802 to 5,357 s each on 8 vCPUs (AMD EPYC).", "ωB97X-D3(BJ) relaxations and vibrations, and single points in four functionals, in PySCF (13 atoms): 320 s on 4 vCPUs (AMD EPYC).", "search for a reaction's path, with the learned potential OrbMol-v2, 4 runs (34 atoms): 1,747 to 2,210 s each on 16 vCPUs (AMD EPYC).", "ωB97X-D3(BJ) saddle search and vibrations, and single points in four functionals, in PySCF, 2 runs (34 atoms): 13,705 to 35,137 s each on 16 vCPUs (AMD EPYC, Intel Xeon).", "ωB97X-D3(BJ) single points along a path, and a saddle search from its top, in PySCF, 2 runs (34 atoms): 26,609 to 50,422 s each on 16 vCPUs (AMD EPYC).", "ωB97X-V single points along a path, and a saddle search from its top, in PySCF (34 atoms): 38,461 s on 32 vCPUs (AMD EPYC).", "ωB97X-D3(BJ) relaxation of a complex, its vibrations, and single points in four functionals, in PySCF, 2 runs (34 atoms): 10,458 to 11,056 s each on 16 vCPUs (AMD EPYC).", "ωB97X-V single points along a path, in PySCF (34 atoms): 11,890 s on 32 vCPUs (AMD EPYC)."]}